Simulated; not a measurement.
{"material": "Fm-3m ThN(111) on Fm-3m LaP(100)", "family": "metals on semiconductors and insulators", "design": {"substrate": "LaP", "film": "ThN", "fit": 1}, "method": "One abrupt interface between two stoichiometric slabs in vacuum, at 0 K, with the film strained to the substrate. Indices are on the axes of each space group's standard setting. Each crystal was relaxed beforehand in r²SCAN+rVV10 in VASP. The learned potential PET-MAD ranked its faces and endings, and with D3 chose the arrangement, and but for magnetic metals and some other magnets set the film's thinning and inner displacements and each slab's far face, which DFT holds as they are. r²SCAN+rVV10 in our DFT code (PAW, 480 eV, dipole correction) relaxed up to 6 Å on each side of the interface, and the same atoms of each slab alone, for up to three pairs of endings. The values are those of the pair with the highest work of separation less the cost of its two cuts, which is the potential's less what the bare slabs gain in DFT. Band edges are those of the unstrained bulk crystals in HSE06, plus any spin–orbit shift from r²SCAN in VASP, lined up by the atoms' potentials in each slab's middle, and followed to the interface along any field there.", "check_against_measurements": {"summary": "The barriers were compared with published measurements on 249 pairs, whatever face was measured and with a pair's two barriers related by its measured gap, and were 0.45 eV off for electrons and 0.53 for holes (root mean square), with the largest misses on wide gaps. Their differences between two substrates under one metal beat predicting none, though for electrons only narrowly without the gaps of over 5 eV, but those between two metals on one substrate didn't: they were 0.44 eV off against 0.38, though 70% of those measured at 0.2 eV or more had the right sign. The works were compared with those of 62 pairs, mostly from liquid drops on ceramics or glass and then raised by 28% (the median by which the solid metals' calculated surface energies exceed their liquids' measured surface tensions), and were 0.76 J/m² too high on average, most of all on nitrides, SiC and diamond, and their differences were worse than predicting none (1.04 against 0.54 J/m²). The dipole is unchecked. Where two metals' barriers were calculated to differ by 0.65 eV or more, the measured difference was typically a third of that, so a ranking of metals is the calculation's, and may not hold in real contacts. The 25 electron barriers that were calculated at 0.6 eV or less, with 1.5 eV or more for holes, were 0.5 eV too low on average. About a fifth of the library was added after this comparison: most of its magnets, ordered alloys and semimetals, every crystal of over 24 atoms, and those with Pr, Nd or a noble gas. Eleven electron barriers with those metals, seven of them Cr's, were then 0.77 eV off, or 0.43 without Cr on BN, which was 2.2 eV too low. Three more were stopped unfinished.", "properties": {"electron barrier": {"bar": "missed, with an error in a change of substrate of 0.63 eV, against a bar of 0.40 and 1.31 for predicting no change", "least_change_taken_as_resolved": "0.65 eV"}, "hole barrier": {"bar": "missed, with an error in a change of substrate of 0.80 eV, against a bar of 0.40 and 1.71 for predicting no change", "least_change_taken_as_resolved": "0.8 eV"}}, "failed": {"a barrier's change between two metals on one substrate": "an error of 0.44 eV, against a bar of 0.40 and 0.38 for predicting no change", "work of separation": "an error in a change of 1.04 J/m², against a bar of 0.45 and 0.54 for predicting no change"}}, "known_limit": "Against measurements of liquid metals on crystals with a gap, this method's works of separation did worse than predicting no change. They are those of ideal, clean faces, and can be many times the measured ones, above all on diamond, SiC and nitrides. Our DFT code often warns that a k-mesh, which is shifted off Γ, lacks the crystal's symmetry. For 107 bulk crystals with that warning, the HSE06 gaps were within 0.1 eV of VASP's. Its effect on the slabs is untested.", "warnings": ["Nothing tests how far the two crystals would react in time, or whether this interface could be grown. Other faces, endings or oxygen contents can give very different values."], "caution": "Some of these results are doubtful; see the notes after them.", "substrate": {"formula": "LaP", "space_group": "Fm-3m", "lattice_lengths_A": [6.05, 6.05, 6.05], "face": "(100)", "cells_in_the_ending": 1, "outer_planes_before_relaxing": "LaP, LaP at 3.0 Å", "on_the_relaxed_bare_face": "each element's outermost atom lies at a depth of 0.0 Å for P and 0.0 Å for La", "hse06_gap_eV": 0.07, "r2scan_rvv10_gap_without_spin_orbit_coupling_eV": 0.05, "spin_orbit_coupling_included": true, "bare_ionisation_energy_eV": 3.98, "bare_electron_affinity_eV": 3.9}, "film": {"formula": "ThN", "space_group": "Fm-3m", "lattice_lengths_A": [5.16, 5.16, 5.16], "face": "(111)", "cells_in_the_ending": 1, "outer_planes_before_relaxing": "Th, N at 1.5 Å, Th at 3.0 Å", "on_the_relaxed_bare_face": "each element's outermost atom lies at a depth of 0.0 Å for Th and 1.4 Å for N", "note": "The lattice lengths are the unstrained crystal's, and the bare levels the strained film's.", "bare_work_function_eV": 3.71}, "fit": "5 cells of ThN(111) on 3 of LaP(100), with [1-21] along [001], in 54.9 Å² and 88 atoms; the film is strained by −0.5% and −4.3% in the plane and +2.7% along its normal", "values": {"electron_barrier_eV": -0.46, "hole_barrier_eV": 0.53, "work_of_separation_J_per_m2": 1.86, "shortest_distance_across_A": 2.95, "interface_dipole_eV": 0.27}, "standard_errors": {"electron_barrier_eV": 0.46, "hole_barrier_eV": 0.46, "interface_dipole_eV": 0.46}, "definitions": {"electron_barrier_eV": "The substrate's conduction edge less the Fermi level.", "hole_barrier_eV": "The Fermi level less the substrate's valence edge.", "work_of_separation_J_per_m2": "The energy to part the interface into two relaxed slabs, with the film still strained.", "shortest_distance_across_A": "The shortest distance between an atom of the substrate and one of the film.", "interface_dipole_eV": "How far joining raises the film's levels against the substrate's, from where a common vacuum level puts them.", "standard_errors": "Rough allowances for tied endings, a field in a slab, charge in r²SCAN's bands or a semimetal's gap on the k-mesh. They aren't statistical, and leave out the method's own error."}, "search": ["the learned potential PET-MAD, with D3's dispersion, relaxed 32 placings of 2 pairs of endings, and has a work of separation of 1.74 J/m² for this one", "LaP ends, before relaxing and in one cell of its face, in LaP, LaP at 3.0 Å", "ThN ends, before relaxing and in one cell of its face, in Th, N at 1.5 Å, Th at 3.0 Å"], "other_endings": ["in the same DFT with ThN ending in N, Th at 1.5 Å, N at 3.0 Å, which ranks 0.32 J/m² behind: electron barrier −0.19 eV, hole barrier 0.27 eV, dipole +1.34 eV and work of separation 1.46 J/m², with a bare work function of 5.05 eV for ThN and N–P nearest across (its joined cell's furthest atom, of N, moved 0.69 Å; less sure, for charge in r²SCAN's own bands and a negative barrier)"], "bonding": "shortest distance across 2.95 Å (Th–P, the film's atom first); contacts within 1.17 times their covalent radii and 0.7 Å of both atoms' shortest: Th–P 16.4 per nm² at 2.95–3.60 Å, Th–La 10.9 per nm² at 3.35–3.74 Å", "structure": {"cell_A": [[4.278, 4.278, 0.0], [-8.556, 4.278, 0.0], [0.0, 0.0, 48.0]], "symbols": "La P La P La P La P La P La P La P La P La P La P La P La P La P La P La P La P La P La P La P La P La P La P La P La P N Th N Th N Th N Th N Th N Th N Th N Th N Th N Th N Th N Th N Th N Th N Th N Th N Th N Th N Th N Th", "substrate_atoms": 48, "positions_from_the_learned_potential_A": [[-2.14, 6.43, 7.13], [-4.28, 4.29, 7.08], [-4.28, 4.29, 10.08], [-2.14, 6.42, 10.04], [-2.14, 6.42, 13.06], [-4.28, 4.28, 13.06], [-4.28, 4.28, 16.08], [-2.14, 6.42, 16.08], [-2.14, 6.42, 19.11], [-4.28, 4.28, 19.11], [-4.28, 4.28, 22.13], [-2.14, 6.42, 22.13], [-2.13, 6.41, 25.08], [-4.28, 4.27, 25.09], [-4.25, 4.27, 27.92], [-2.13, 6.45, 28.43], [2.14, 2.15, 7.13], [-0.0, 0.01, 7.08], [0.0, 0.01, 10.08], [2.13, 2.14, 10.04], [2.14, 2.14, 13.06], [0.0, 0.0, 13.06], [0.0, 0.0, 16.08], [2.14, 2.14, 16.08], [2.14, 2.14, 19.11], [0.0, 0.0, 19.11], [0.0, 0.0, 22.13], [2.14, 2.14, 22.13], [-6.4, 6.42, 25.06], [-4.28, 8.55, 25.09], [0.02, 0.06, 27.92], [-6.24, 6.47, 28.5], [-2.14, 2.15, 7.13], [-0.0, 4.29, 7.08], [0.0, 4.29, 10.08], [-2.14, 2.14, 10.04], [-2.14, 2.14, 13.06], [0.0, 4.28, 13.06], [0.0, 4.28, 16.08], [-2.14, 2.14, 16.08], [-2.14, 2.14, 19.11], [0.0, 4.28, 19.11], [0.0, 4.28, 22.13], [-2.14, 2.14, 22.13], [-2.15, 2.12, 25.06], [-0.0, 4.27, 25.11], [-0.04, 4.19, 27.95], [-2.29, 2.01, 28.48], [-2.73, 1.86, 40.92], [2.15, 4.17, 40.08], [-0.73, 1.28, 38.19], [-2.71, 1.87, 36.89], [2.15, 4.16, 35.39], [-0.69, 1.31, 33.85], [-2.63, 1.92, 32.36], [2.17, 4.2, 30.86], [-5.29, 4.42, 40.92], [-4.69, 2.45, 40.08], [-3.3, 3.85, 38.19], [-5.28, 4.43, 36.89], [-4.68, 2.44, 35.39], [-3.27, 3.89, 33.84], [-5.25, 4.44, 32.36], [-4.62, 2.42, 30.86], [-1.87, 5.28, 40.92], [-1.27, 3.31, 40.08], [0.12, 4.7, 38.19], [-1.86, 5.29, 36.89], [-1.26, 3.31, 35.38], [0.17, 4.73, 33.83], [-1.85, 5.36, 32.31], [-1.3, 3.33, 30.91], [0.7, 2.71, 40.92], [-7.26, 5.02, 40.08], [-5.86, 6.41, 38.19], [0.71, 2.72, 36.89], [-7.26, 5.01, 35.4], [-5.84, 6.44, 33.86], [0.76, 2.71, 32.32], [-7.16, 5.02, 30.92], [-4.44, 7.85, 40.92], [-3.84, 5.88, 40.08], [-2.44, 7.27, 38.19], [-4.42, 7.86, 36.89], [-3.84, 5.87, 35.4], [-2.4, 7.29, 33.85], [-4.4, 7.88, 32.39], [-3.87, 5.98, 30.87]], "relaxed_positions_A": [[-2.14, 6.43, 7.13], [-4.28, 4.29, 7.08], [-4.28, 4.29, 10.08], [-2.14, 6.42, 10.04], [-2.14, 6.42, 13.06], [-4.28, 4.28, 13.06], [-4.28, 4.28, 16.08], [-2.14, 6.42, 16.08], [-2.14, 6.42, 19.11], [-4.28, 4.28, 19.11], [-4.28, 4.28, 22.13], [-2.14, 6.42, 22.13], [-2.14, 6.44, 25.11], [-4.28, 4.29, 25.13], [-4.24, 4.36, 27.95], [-2.14, 6.6, 28.47], [2.14, 2.15, 7.13], [-0.0, 0.01, 7.08], [0.0, 0.01, 10.08], [2.13, 2.14, 10.04], [2.14, 2.14, 13.06], [0.0, 0.0, 13.06], [0.0, 0.0, 16.08], [2.14, 2.14, 16.08], [2.14, 2.14, 19.11], [0.0, 0.0, 19.11], [0.0, 0.0, 22.13], [2.14, 2.14, 22.13], [-6.42, 6.44, 25.11], [-4.3, 8.57, 25.12], [-0.01, 0.13, 27.94], [-6.28, 6.51, 28.47], [-2.14, 2.15, 7.13], [-0.0, 4.29, 7.08], [0.0, 4.29, 10.08], [-2.14, 2.14, 10.04], [-2.14, 2.14, 13.06], [0.0, 4.28, 13.06], [0.0, 4.28, 16.08], [-2.14, 2.14, 16.08], [-2.14, 2.14, 19.11], [0.0, 4.28, 19.11], [0.0, 4.28, 22.13], [-2.14, 2.14, 22.13], [-2.17, 2.14, 25.08], [-0.01, 4.29, 25.17], [-0.12, 4.21, 28.0], [-2.33, 2.04, 28.58], [-2.66, 1.8, 41.05], [2.22, 4.11, 40.21], [-0.67, 1.22, 38.33], [-2.65, 1.81, 37.02], [2.22, 4.1, 35.52], [-0.63, 1.25, 33.96], [-2.62, 1.83, 32.43], [2.22, 4.13, 30.92], [-5.23, 4.36, 41.05], [-4.63, 2.39, 40.21], [-3.23, 3.79, 38.33], [-5.21, 4.37, 37.02], [-4.63, 2.4, 35.51], [-3.2, 3.83, 33.96], [-5.22, 4.41, 32.47], [-4.6, 2.38, 30.93], [-1.8, 5.22, 41.05], [-1.2, 3.25, 40.21], [0.19, 4.64, 38.33], [-1.79, 5.23, 37.02], [-1.2, 3.25, 35.51], [0.23, 4.69, 33.97], [-1.78, 5.3, 32.39], [-1.2, 3.22, 31.04], [0.76, 2.65, 41.05], [-7.19, 4.96, 40.21], [-5.8, 6.35, 38.33], [0.77, 2.66, 37.02], [-7.2, 4.95, 35.53], [-5.78, 6.39, 33.96], [0.85, 2.66, 32.4], [-7.09, 4.89, 30.91], [-4.37, 7.79, 41.05], [-3.77, 5.82, 40.21], [-2.38, 7.21, 38.33], [-4.36, 7.8, 37.02], [-3.78, 5.8, 35.52], [-2.35, 7.23, 33.96], [-4.32, 7.78, 32.46], [-3.84, 5.91, 30.89]], "largest_force_eV_per_A": 0.029}, "notes_on_the_results": {"warnings": ["r²SCAN all but closes LaP's gap, so its edges are less sure.", "The Fermi level has reached r²SCAN's own conduction band, whose carriers hold it back, so the barriers are less sure. The edges are read just behind the relaxed atoms.", "A negative barrier's size isn't reliable, since the edges were corrected after the charge had settled, and the k-mesh misses the band's extremum. It means that there is little or no barrier, and that the other is about the gap."]}, "run_times": ["structure search with the learned potential PET-MAD and D3 (88 atoms): 88 s on 16 vCPUs (Intel Xeon).", "r²SCAN+rVV10 potentials and edges of a bulk crystal in our DFT code (2 atoms): 5 s on 16 vCPUs (AMD EPYC).", "HSE06 band edges of a bulk crystal in our DFT code (2 atoms): 6 s on 16 vCPUs (AMD EPYC).", "r²SCAN+rVV10 relaxation of a slab in our DFT code, 3 runs (48 to 88 atoms): 47 to 781 s each on 16 vCPUs (Intel Xeon).", "r²SCAN+rVV10 single point of a slab in our DFT code, 3 runs (48 to 88 atoms): 43 to 418 s each on 16 vCPUs (Intel Xeon).", "r²SCAN+rVV10 relaxation of a slab in our DFT code, 2 runs (40 atoms): 239 to 253 s each on 16 vCPUs (AMD EPYC, Intel Xeon).", "r²SCAN+rVV10 single point of a slab in our DFT code, 2 runs (40 atoms): 123 to 189 s each on 16 vCPUs (Intel Xeon)."]}